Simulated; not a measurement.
{"formula": "Ca3Lu4O9", "space_group": "R3", "property": "orbital make-up of the electronic states", "method": {"name": "r²SCAN, with Löwdin's projections of the states", "program": "our DFT code", "known_error": "In our tests on 61 crystals, our DFT code and VASP agreed within 0.05 eV on a centre and 1 point on a share nine times in ten, but another choice of orbitals often changes a share by 10 to 60% of itself, and typically moves a centre by 0.1 eV, or by 0.3 for an early metal's d and 0.7 for a metal's p."}, "notes": ["Our DFT code projects the states on free atoms' orbitals, made orthogonal by Löwdin's method, and our own script averages over energy, so counts and shares are approximate.", "A shell's centre is the mean energy of the middle 80% of its filled states, over all its element's atoms, and its marks are the means around their 10% and 90% points. Its count includes its share of the bonds, so a formally empty shell has one too.", "What a shell has below the lowest energy that is counted, as in the 2s bands of N, O and F, is left out, so its count can be short.", "Energies are from the valence-band top, and states are counted down to −12 eV. A shell may have gaps between its marks, so its centre is a mean and needn't be a level. Weight in a distant band can pull a mark far out, and the centre too.", "The shares of the highest filled and the lowest empty state are means over any states that are degenerate with them. Those within 0.3 eV can differ, since a flatter band nearby can outweigh that state.", "The empty d shell of Ca is projected on for the shares, and not for the counts.", "The d shells of Ca and Lu are wide enough to take in part of the neighbours' states, so their weight in the filled states can be too high.", "r²SCAN puts Lu's filled 4f levels too high, so their centre is too shallow, and their share of the highest filled states can be too high.", "These states are calculated without spin–orbit coupling, which would split Lu 4f.", "The remaining notes are on the crystal's structure and ground state.", "The gap in r²SCAN is typically 20 to 30% too narrow, by our tests."], "caution": "Some of these results are doubtful; see the notes after them.", "structure": {"cell": {"a": 5.705, "c": 24.493}, "sites": [["Ca", "3a", 0, 0, 0], ["Ca", "3a", 0, 0, 0.1749], ["Ca", "3a", 0, 0, 0.5614], ["Lu", "3a", 0, 0, 0.3054], ["Lu", "3a", 0, 0, 0.4308], ["Lu", "3a", 0, 0, 0.7431], ["Lu", "3a", 0, 0, 0.8702], ["O", "9b", 0.0246, 0.7167, 0.3701], ["O", "9b", 0.0585, 0.3444, 0.4793], ["O", "9b", 0.0575, 0.7159, 0.919]], "relaxed_in": "r²SCAN", "starting_structure": "a guess, made by putting other elements into another crystal's structure, and relaxing or resizing it with learned potentials"}, "values": {"filled_shells": {"Lu 5d": {"electrons_per_atom": 1.3, "centre_eV": -2.46, "lower_mark_eV": -3.3, "upper_mark_eV": -1.1}, "Lu 4f": {"electrons_per_atom": 14.0, "centre_eV": -1.57, "lower_mark_eV": -2.2, "upper_mark_eV": -0.9}, "O 2p": {"electrons_per_atom": 5.1, "centre_eV": -1.87, "lower_mark_eV": -3.1, "upper_mark_eV": -0.5}}, "shares_within_0.3_eV_of_the_valence_band_top_percent": {"O 2p": 66, "Lu 4f": 29, "Lu 5d": 1, "Ca 3d": 1, "the rest": 2}, "shares_within_0.3_eV_of_the_conduction_band_bottom_percent": {"Ca 3d": 5, "O 2p": 5, "Lu 5d": 4, "the rest": 87}, "shares_of_the_highest_filled_state_percent": {"O 2p": 69, "Lu 4f": 28, "Lu 5d": 1, "Ca 3d": 1, "the rest": 2}, "shares_of_the_lowest_empty_state_percent": {"Ca 3d": 4, "Lu 5d": 3, "O 2p": 2, "the rest": 91}}, "ground_state": {"method": "r²SCAN", "program": "our DFT code", "energy_above_hull_meV_per_atom": 96, "magnetic_order": "none"}, "notes_on_the_results": {"notes": ["The rest of the states lies in shells that aren't named, such as most elements' outer s, or in no orbital, as between the atoms. At the conduction-band bottom it is so large that the named shells are a poor description. Most metals' empty p shells aren't projected on, so their neighbours' counts and shares take in part of that weight."]}, "run_times": {"this_property": ["Our DFT code, r²SCAN single point with density of states, 2 runs (16 atoms, 5×5×5 k-mesh, 12×12×12 k-mesh for the density of states): 76 to 88 s each on 16 vCPUs (AMD EPYC).", "Of these, the runs added for the analysis of the shells (methods run: r²SCAN) used 20 vCPU-minutes.", "Of these, the runs added for the analysis of the band edges (methods run: r²SCAN) used 23 vCPU-minutes.", "A calculation may also rest on runs that weren't added for it."]}}